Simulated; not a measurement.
{"material": "amorphous Si₅₁La₄₁Al₈ oxynitride with 9% N", "family": "silicate, aluminate and oxynitride glasses", "design": {"Al": 8, "Mg": 0, "Sr": 0, "La": 41, "Y": 0, "Sc": 0, "Ta": 0, "Ti": 0, "nitrogen": 9}, "nominal_atomic_percent": {"Si": 19.03, "La": 15.3, "Al": 2.99, "O": 57.04, "N": 5.64}, "method": "One small cell of this glass, which a learned potential quenched from the melt. r²SCAN in the DFT code relaxed the atoms without spin, in a cell whose volume the potential had set, and HSE06 was run on the result. A gap lies between a cell's highest filled and lowest empty levels at Γ, so tail and defect states count. The formation energy is from the elements' crystals and O₂ and N₂ molecules, with no correction. The quench is many orders of magnitude faster than any real melt's, and the glass has no hydrogen or pores, so a deposited film may be denser or lighter. This composition may crystallise, unmix or lose nitrogen when it is really melted.", "check_against_measurements": "None of these values has been checked against measurements.", "atoms_in_the_cell": {"Al": 2, "La": 12, "N": 4, "O": 45, "Si": 15}, "shows_crystalline_order": false, "formation_energy_ev_per_atom": -3.135, "r2scan_gap_ev": 3.578, "hse06_gap_ev": 4.634, "relaxation": {"converged": true, "steps": 7, "energy_change_ev": -0.118, "largest_force_left_ev_per_angstrom": 0.035}, "structure_from_the_learned_potential": {"cubic_cell_side_angstrom": 10.416, "positions_angstrom": {"Al": [[6.481, 2.137, 9.392], [10.39, 10.237, 2.599]], "La": [[2.21, 9.655, 8.219], [8.002, 4.557, 4.523], [0.172, 2.196, 10.037], [5.846, 9.458, 8.284], [0.638, 6.969, 3.883], [5.854, 0.342, 3.949], [9.895, 6.975, 7.671], [5.841, 5.704, 7.789], [1.436, 3.48, 3.378], [7.547, 7.851, 1.325], [4.395, 6.636, 3.709], [3.757, 2.316, 6.388]], "N": [[9.695, 4.626, 9.402], [3.902, 9.062, 10.107], [9.347, 2.588, 7.341], [4.256, 10.394, 2.236]], "O": [[7.148, 2.461, 5.584], [4.803, 2.974, 9.101], [4.654, 2.751, 3.97], [1.849, 5.669, 8.429], [5.914, 7.316, 9.628], [5.604, 0.696, 10.225], [10.164, 4.784, 4.041], [0.104, 9.085, 6.71], [8.928, 6.015, 1.406], [0.266, 1.058, 5.554], [6.32, 8.46, 4.389], [1.497, 1.687, 7.883], [9.92, 9.445, 4.11], [10.394, 3.702, 1.414], [0.801, 7.994, 9.36], [6.857, 2.298, 2.514], [7.914, 1.874, 0.101], [1.506, 3.201, 5.808], [2.629, 8.498, 3.552], [8.377, 5.174, 7.055], [7.155, 3.721, 8.711], [1.049, 5.872, 0.606], [4.582, 3.245, 1.318], [5.162, 7.427, 1.641], [9.439, 1.229, 2.111], [6.989, 1.198, 7.935], [1.485, 6.573, 6.117], [0.286, 10.39, 9.818], [7.32, 10.211, 1.973], [3.618, 6.21, 10.299], [7.164, 7.877, 6.991], [8.362, 0.172, 6.027], [8.605, 7.023, 4.863], [3.547, 0.348, 4.723], [3.682, 7.455, 7.453], [4.152, 0.312, 7.459], [6.059, 4.793, 2.958], [2.49, 5.479, 3.413], [3.786, 4.951, 6.747], [2.482, 3.819, 10.209], [1.58, 0.478, 2.818], [3.13, 1.33, 0.077], [10.19, 8.854, 1.49], [8.697, 8.468, 9.767], [6.207, 6.094, 5.428]], "Si": [[8.681, 4.04, 8.204], [9.977, 5.073, 0.611], [4.542, 7.556, 0.134], [3.802, 2.83, 10.361], [7.969, 1.643, 6.703], [2.731, 6.169, 7.094], [0.543, 2.225, 6.675], [7.141, 7.477, 5.403], [7.875, 1.283, 1.613], [2.221, 5.454, 9.993], [10.2, 8.908, 10.245], [5.483, 3.312, 2.696], [4.236, 0.09, 0.563], [9.878, 10.06, 5.612], [2.954, 10.106, 3.325]]}}, "structure_relaxed_by_dft": {"cubic_cell_side_angstrom": 10.416, "positions_angstrom": {"Al": [[6.493, 2.136, 9.403], [10.362, 10.247, 2.581]], "La": [[2.219, 9.632, 8.204], [7.984, 4.548, 4.53], [0.179, 2.192, 10.051], [5.865, 9.449, 8.29], [0.631, 6.967, 3.879], [5.828, 0.345, 3.933], [9.839, 7.013, 7.649], [5.814, 5.661, 7.802], [1.426, 3.458, 3.393], [7.574, 7.853, 1.322], [4.37, 6.645, 3.713], [3.718, 2.275, 6.346]], "N": [[9.703, 4.605, 9.4], [3.933, 9.079, 10.077], [9.354, 2.568, 7.363], [4.225, 10.395, 2.222]], "O": [[7.129, 2.487, 5.638], [4.833, 2.984, 9.112], [4.659, 2.738, 3.958], [1.894, 5.668, 8.432], [5.928, 7.307, 9.649], [5.629, 0.698, 10.243], [10.16, 4.762, 4.047], [0.077, 9.101, 6.678], [8.964, 6.009, 1.406], [0.263, 1.077, 5.527], [6.293, 8.47, 4.49], [1.512, 1.64, 7.849], [9.882, 9.471, 4.092], [0.021, 3.706, 1.394], [0.769, 7.988, 9.344], [6.856, 2.307, 2.539], [7.92, 1.906, 0.124], [1.503, 3.217, 5.843], [2.599, 8.497, 3.532], [8.412, 5.152, 7.04], [7.18, 3.699, 8.69], [1.06, 5.883, 0.581], [4.599, 3.237, 1.32], [5.172, 7.48, 1.662], [9.425, 1.25, 2.108], [7.008, 1.167, 7.97], [1.513, 6.61, 6.128], [0.31, 10.388, 9.853], [7.307, 10.224, 1.994], [3.627, 6.244, 10.331], [7.216, 7.814, 7.028], [8.349, 0.196, 6.014], [8.58, 7.0, 4.852], [3.474, 0.364, 4.696], [3.743, 7.409, 7.46], [4.169, 0.287, 7.421], [6.037, 4.804, 2.956], [2.448, 5.485, 3.414], [3.783, 4.929, 6.718], [2.521, 3.841, 10.207], [1.553, 0.482, 2.776], [3.149, 1.344, 0.072], [10.155, 8.846, 1.481], [8.685, 8.495, 9.757], [6.192, 6.068, 5.441]], "Si": [[8.699, 4.032, 8.195], [10.008, 5.077, 0.601], [4.565, 7.574, 0.152], [3.818, 2.843, 10.361], [7.953, 1.642, 6.73], [2.751, 6.159, 7.089], [0.542, 2.215, 6.673], [7.125, 7.447, 5.436], [7.861, 1.29, 1.621], [2.252, 5.474, 9.998], [10.193, 8.913, 10.239], [5.481, 3.32, 2.698], [4.251, 0.104, 0.553], [9.857, 10.086, 5.586], [2.915, 10.107, 3.295]]}}, "run_times": ["a learned potential's quench at 7 K/ps in LAMMPS, 4 melts to a run, 4 runs (399 to 402 atoms): 3,292 to 3,603 s each on 4 vCPUs (AMD EPYC).", "a learned potential's quench of 6 small cells in LAMMPS (78 atoms): 180 s on 4 vCPUs (AMD EPYC).", "r²SCAN relaxation, 6 runs (78 to 83 atoms): 38 to 142 s each on 16 vCPUs (Intel Xeon).", "r²SCAN single point, 6 runs (78 to 83 atoms): 6 to 15 s each on 16 vCPUs (AMD EPYC, Intel Xeon).", "HSE06 single point, 6 runs (78 to 83 atoms): 23 to 36 s each on 16 vCPUs (Intel Xeon)."]}